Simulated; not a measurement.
{"formula": "K8CaPo6", "space_group": "I-42m", "property": "plasma frequency and Fermi velocity", "method": {"name": "r²SCAN+rVV10", "program": "The DFT code and BoltzTraP2 26.3.1", "known_error": "In our tests on 28 metals, its plasma frequencies missed the measured ones by 13% in the median and were mostly too high, most of all in the magnets Fe and FeSn, at 1.7 and 2.6 times the measured."}, "notes": ["BoltzTraP2 interpolated the bands from 14322 irreducible k-points. The sums over the Fermi surface are at 300 K, without spin–orbit coupling. The plasma frequency is Drude's, unscreened. All electrons are taken to have one mean free path λ, which isn't calculated. Correlations that make electrons heavier are left out.", "The remaining notes are on the crystal's structure and ground state.", "Nearly all the compounds of Po from which the hull is built are copies of like elements' compounds, so a missing competing phase is likelier than usual."], "caution": "Some of these results are doubtful; see the notes after them.", "values": {"plasma_frequency_eV": 1.99, "rms_fermi_velocity_1e5_m_per_s": 3.6, "resistivity_times_mean_free_path_1e-16_ohm_m2": 126, "lowest_plasma_frequency_eV": 0.23, "highest_plasma_frequency_eV": 3.42, "resistivity_times_mean_free_path_along_best_axis_1e-16_ohm_m2": 50.0, "resistivity_times_mean_free_path_along_worst_axis_1e-16_ohm_m2": 519}, "structure": {"cell": {"a": 13.596, "c": 6.381}, "sites": [["K", "16j", 0.0886, 0.2754, 0.2627], ["Ca", "2a", 0, 0, 0], ["Po", "4c", 0, 0.5, 0], ["Po", "8i", 0.1482, 0.1482, 0.7709]], "relaxed_in": "r²SCAN+rVV10", "starting_structure": "a guess, made by putting other elements into another crystal's structure, with its cell estimated from like compounds, by learned potentials and a fit to DFT's volumes"}, "ground_state": {"method": "r²SCAN+rVV10", "program": "dft", "energy_above_hull_meV_per_atom": 8, "magnetic_order": "none"}, "notes_on_the_results": {"notes": ["The plasma frequency is 0.23 eV in the ab plane and 3.42 along c, with a root mean square of 1.99. On their own k-mesh, these sums have 0.46 states per eV and atom at the Fermi level.", "The resistivity times λ is 519 × 10⁻¹⁶ Ω m² in the ab plane and 50.0 along c, with a harmonic mean of 126.", "Its free electrons move almost only along one direction. Such a metal often opens a gap by a Peierls distortion, which needs a larger cell or less symmetry than the relaxation allows.", "The remaining notes are on the crystal's structure and ground state.", "Spin–orbit coupling takes the ground state's density of states at the Fermi level from 0.35 to 0.00 per eV per atom."]}, "run_times": {"this_property": ["r²SCAN+rVV10 single point with band energies, 24 runs (15 atoms, 81 k-points): from 57 s (bands at 26 k-points) to 30 min (bands at 1,760 k-points) on 16 vCPUs (Intel Xeon), summing to 5.1 h.", "BoltzTraP2, band interpolation and Boltzmann transport, 6 runs (15 atoms, 9 bands): from 3 s (26 irreducible k-points) to 28 s (1,851 irreducible k-points) on 4 vCPUs, summing to 56 s.", "BoltzTraP2, band interpolation and Boltzmann transport, 2 runs (15 atoms, 9 bands): 1.9 min (5,280 irreducible k-points) and 17 min (14,322 irreducible k-points) on 32 vCPUs (Intel Xeon).", "Together these used 92 vCPU-hours."]}}